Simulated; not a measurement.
{"series": "The ideal strength of fcc crystals in uniaxial strain normal to (1 1 1)", "what_changes": "the crystal", "about": "These values are gathered from the members' own records, and the series may have further members that aren't given here. A pair of members is compared in the methods that have both. The methods disagree on it if two put it in opposite orders, each by more than any stated margin, and it's otherwise too close to tell if one is within that margin. Signs are counted likewise. A percentage is null where the mean size is within the margin. Agreement between methods doesn't show that they're right.", "quantities": [{"quantity": "the peak stress, in GPa", "methods_and_checks": ["The ideal strength is the first peak of the true stress against the engineering strain, along a path that keeps the cell's periodicity and the symmetry that the load leaves. It is an upper bound for a crystal with no defects, and real ones usually fail far below it. Each functional followed its own path in VASP 6.6.1 (a patched build). Values of this sort haven't been checked against measurements."], "members": [{"member": "fcc Al", "note": "In r²SCAN the path becomes unstable at about 17.5% strain and 12.4 GPa, which is 97% of its highest stress, by a soft phonon at q = (1, 0, 0). Beyond that the crystal would leave this path. It may fail there, or turn into a less symmetric form that carries more, which wasn't followed.", "r2SCAN": 12.7, "PBEsol": 11.9, "RPBE": 10.5}, {"member": "fcc Cu", "note": "In r²SCAN the path becomes unstable at about 14.3% strain and 22.4 GPa, which is 92% of its highest stress, by a long elastic wave that runs along about (0.5, 0.9, 0) in x, y and z and moves the atoms along (0.1, 0, 1). Beyond that the crystal would leave this path. It may fail there, or turn into a less symmetric form that carries more, which wasn't followed.", "r2SCAN": 24.5, "PBEsol": 25.9, "RPBE": 18.9}, {"member": "fcc Ru", "note": "In r²SCAN the path becomes unstable at about 3.1% strain and 18.5 GPa, which is 34% of its highest stress, by a soft phonon at q = (1, 0, 0). Beyond that the crystal would leave this path. It may fail there, or turn into a less symmetric form that carries more, which wasn't followed. At the highest stress, r²SCAN has a state with moments of up to 0.39 μB that is 2.3 meV an atom lower. On the same structure its stress is about 52.4 GPa, against 54.3 without spin.", "r2SCAN": 54.3, "PBEsol": 56.7, "RPBE": 47.7}, {"member": "fcc Rh", "note": "In r²SCAN the path becomes unstable at about 9.7% strain and 33.4 GPa, which is 81% of its highest stress, by a soft phonon at q = (0, 0.5, -0.5). Beyond that the crystal would leave this path. It may fail there, or turn into a less symmetric form that carries more, which wasn't followed. At the highest stress, r²SCAN has a state with moments of up to 1.05 μB that is 29.1 meV an atom lower. On the same structure its stress is about 34.8 GPa, against 41.3 without spin.", "r2SCAN": 41.3, "PBEsol": 44.6, "RPBE": 35.5}, {"member": "fcc Ir", "note": "In r²SCAN the path becomes unstable at about 8.1% strain and 41.1 GPa, which is 77% of its highest stress, by a soft phonon at q = (0, 0.5, -0.5). Beyond that the crystal would leave this path. It may fail there, or turn into a less symmetric form that carries more, which wasn't followed.", "r2SCAN": 53.7, "PBEsol": 55.6, "RPBE": 46.8}], "agreement": {"margin": 0.2, "all methods": {"on_each_member's_sign": {"agree": 5, "disagree": 0}, "on_each_pair's_order": {"agree": 10, "disagree": 0}}, "PBEsol against r2SCAN": {"on_each_member's_sign": {"agree": 5, "disagree": 0}, "on_each_pair's_order": {"agree": 10, "disagree": 0}, "mean_difference": 1.64, "mean_absolute_difference_as_percent_of_the_mean_size": 5.3, "mean_absolute_difference_in_changes_between_members_as_percent_of_their_mean_size": 8.2}, "RPBE against r2SCAN": {"on_each_member's_sign": {"agree": 5, "disagree": 0}, "on_each_pair's_order": {"agree": 10, "disagree": 0}, "mean_difference": -5.42, "mean_absolute_difference_as_percent_of_the_mean_size": 14.5, "mean_absolute_difference_in_changes_between_members_as_percent_of_their_mean_size": 9.3}}}, {"quantity": "the strain at the peak, in per cent", "methods_and_checks": ["The ideal strength is the first peak of the true stress against the engineering strain, along a path that keeps the cell's periodicity and the symmetry that the load leaves. It is an upper bound for a crystal with no defects, and real ones usually fail far below it. Each functional followed its own path in VASP 6.6.1 (a patched build). Values of this sort haven't been checked against measurements."], "members": [{"member": "fcc Al", "note": "In r²SCAN the path becomes unstable at about 17.5% strain and 12.4 GPa, which is 97% of its highest stress, by a soft phonon at q = (1, 0, 0). Beyond that the crystal would leave this path. It may fail there, or turn into a less symmetric form that carries more, which wasn't followed.", "r2SCAN": 21.0, "PBEsol": 27.0, "RPBE": 27.0}, {"member": "fcc Cu", "note": "In r²SCAN the path becomes unstable at about 14.3% strain and 22.4 GPa, which is 92% of its highest stress, by a long elastic wave that runs along about (0.5, 0.9, 0) in x, y and z and moves the atoms along (0.1, 0, 1). Beyond that the crystal would leave this path. It may fail there, or turn into a less symmetric form that carries more, which wasn't followed.", "r2SCAN": 21.0, "PBEsol": 24.0, "RPBE": 21.0}, {"member": "fcc Ru", "note": "In r²SCAN the path becomes unstable at about 3.1% strain and 18.5 GPa, which is 34% of its highest stress, by a soft phonon at q = (1, 0, 0). Beyond that the crystal would leave this path. It may fail there, or turn into a less symmetric form that carries more, which wasn't followed. At the highest stress, r²SCAN has a state with moments of up to 0.39 μB that is 2.3 meV an atom lower. On the same structure its stress is about 52.4 GPa, against 54.3 without spin.", "r2SCAN": 18.0, "PBEsol": 21.0, "RPBE": 18.0}, {"member": "fcc Rh", "note": "In r²SCAN the path becomes unstable at about 9.7% strain and 33.4 GPa, which is 81% of its highest stress, by a soft phonon at q = (0, 0.5, -0.5). Beyond that the crystal would leave this path. It may fail there, or turn into a less symmetric form that carries more, which wasn't followed. At the highest stress, r²SCAN has a state with moments of up to 1.05 μB that is 29.1 meV an atom lower. On the same structure its stress is about 34.8 GPa, against 41.3 without spin.", "r2SCAN": 21.0, "PBEsol": 21.0, "RPBE": 21.0}, {"member": "fcc Ir", "note": "In r²SCAN the path becomes unstable at about 8.1% strain and 41.1 GPa, which is 77% of its highest stress, by a soft phonon at q = (0, 0.5, -0.5). Beyond that the crystal would leave this path. It may fail there, or turn into a less symmetric form that carries more, which wasn't followed.", "r2SCAN": 18.0, "PBEsol": 18.0, "RPBE": 18.0}], "agreement": {"margin": 2.0, "all methods": {"on_each_member's_sign": {"agree": 5, "disagree": 0}, "on_each_pair's_order": {"agree": 5, "disagree": 0, "too_close_to_tell": 5}}, "PBEsol against r2SCAN": {"on_each_member's_sign": {"agree": 5, "disagree": 0}, "on_each_pair's_order": {"agree": 5, "disagree": 0, "too_close_to_tell": 5}, "mean_difference": 2.4, "mean_absolute_difference_as_percent_of_the_mean_size": 12.1, "mean_absolute_difference_in_changes_between_members_as_percent_of_their_mean_size": null}, "RPBE against r2SCAN": {"on_each_member's_sign": {"agree": 5, "disagree": 0}, "on_each_pair's_order": {"agree": 6, "disagree": 0, "too_close_to_tell": 4}, "mean_difference": 1.2, "mean_absolute_difference_as_percent_of_the_mean_size": 6.1, "mean_absolute_difference_in_changes_between_members_as_percent_of_their_mean_size": null}}}]}